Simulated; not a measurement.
{"film": "amorphous In–Ga–Zn oxide (In:Ga:Zn = 1:2:1)", "defect": "one H in an oxygen vacancy", "series": "Single H atoms in oxygen vacancies in amorphous In–Ga–Zn oxide (In:Ga:Zn = 1:2:1), from site to site", "method": "Plane-wave PAW DFT in our DFT code, at the one k-point (¼, ¼, ¼) and at the film's own fixed lattice. r²SCAN found the structures, with the middle of a smooth cutoff at 330 eV in the searches and then at 540 eV. HSE06, DD-PBE0 and HISS are single points at those structures, at 510 eV. DD-PBE0 has 1/ε∞ = 0.287 of exact exchange, by the film's calculated ε∞, and HISS is a double range-separated hybrid. An even number of electrons was relaxed without spin, and then tested for a lower magnetic state in r²SCAN, but in the hybrids only at saddles with a narrow gap. \"HSE06, relaxed\" is no single point, but has each structure converged again in HSE06. At each charge DFT relaxed starting structures about the site, and for a full shell that stayed there a learned potential proposed more. The lowest form at the site was taken, which needn't be the lowest in the cell. Where hops were searched, it then settled, step by step, into any lower minimum that it reaches with its electrons kept, either over less than 0.2 eV or, if that minimum is no hop away, by a way no higher than its lowest hop. Values are for the settled form unless they say otherwise. Only forms with the H on metal were searched, and a hydroxyl beside trapped electrons may lie lower. Further electrons count as the defect's if a metal within 4.2 Å of the H has a good share of them, so their trap may be a new bond beside it. Some starts at −1 moved metals or an O by 1 to 3 Å to make room for one, and how fast such a form arises is unknown. The learned potential followed up only the first round of those starts, and only where that gave a new or lower form. A hop moves an O or H by over 1.5 Å to another site, or changes what an H is bonded to. It keeps any trapped electrons at every minimum and saddle on its way, and in r²SCAN has a barrier back of at least 0.15 eV. Its barrier is r²SCAN's highest saddle over the start, with no zero-point energy or correction for images. Where it has several, those within 0.1 eV of that one were tested too, and some lower ones, as where its prefactor is large. Its rate adds the waiting time over any of them that lengthens the wait by a quarter or more in some method. An untested one may still be the slowest. A rate is along that one way, and counts no time in any minimum but the start. A hop's end may fall further. A single hop may be undone, so these aren't the activation energies of diffusion. Climbing-image nudged elastic bands (NEBs) ran towards the likeliest neighbouring minima. A saddle was sought at each hump, and any that converged was relaxed down both sides, until saddles, or NEBs with no hump, joined the two ends, or a few rounds had run. The lowest hops found are given, with each sort of end in turn. Rates are from harmonic transition-state theory with quantum modes and no thermal expansion, times Skodje and Truhlar's tunnelling factor for a parabolic barrier. A prefactor is one saddle's rate divided by exp(−barrier/kT), so it includes the zero-point energy, which the barrier leaves out. Every method's rate has r²SCAN's prefactor, in which any other mode within 15 cm⁻¹ of zero counts as 15. The modes are the whole cell's, at the lower cutoff. Structures and charges are r²SCAN's. In, Ga and Zn count as bonded to O within 2.65, 2.35 and 2.5 Å, and to H within 2.45, 2.2 and 2.25. A bond to O is broken or made if it passes that by 0.15 Å on both sides. Coordinates are in Å from the O, the vacant site, the H or the middle of two H.", "film's_making": "The film is modelled by 8 cubic, periodic and stoichiometric cells of 171 atoms, with no surface and no hydrogen of their own. A learned potential cooled each from a melt, at 10 K/ps from 1,900 to 700 K, at no pressure. r²SCAN relaxed the cells to zero pressure, though a cube keeps a shear stress of about 1 GPa, and aged them: it put a vacancy (neutral, and +2) or a proton at each O, or a hydride beside each metal atom, relaxed, undid that and relaxed again, and kept any form that was over 0.04 eV lower with no O–O or metal–metal bond. A wider search can still find lower ones. A sputtered or ALD film isn't made so, and its structure may differ.", "known_errors": "At 34 sites r²SCAN's search was repeated with twice the effort and another seed. Of their 50 lowest barriers, 37 stayed within 0.05 eV. The rest moved by a median of 24%, and three several-fold, mostly as the defect began in another form. At the full cutoff and with opposite finite differences, 12 hops' r²SCAN prefactors moved by 0.08 of a decade (root mean square; 20%), but the harmonic approximation itself wasn't tested. Converged again in cells eight times as large, in r²SCAN at the lower cutoff, 61 barriers moved by 0.10 eV (root mean square; 12% of their mean), and most where the defect rearranges the film widely. Nine more had saddles whose filled level lay over r²SCAN's conduction edge or within 0.3 eV of it, and at least four of those ionised. Even with their electrons kept at the defect, the nine fell by 25% on average (17% in HSE06 at those structures), and two by over 75%. At the same structures, 31 r²SCAN barriers differed in VASP by 0.05 eV (root mean square; 6%). Against the RPA at the same structures, 36 barriers of defects with H were on average 12% lower in r²SCAN, and 7 to 8% in HSE06 and DD-PBE0, while HISS's scattered by 12%. For 24 of bare vacancies, the root mean square difference was 5% in HSE06 and DD-PBE0, 10% in r²SCAN and 14% in HISS.", "lab_check": "We found no measured barrier or rate that is known to be this defect's, so these values are unchecked. Models of films' anneals and transistors' drift that were built on like calculations have missed their tests against measurements.", "cell": {"atoms": "In18 Ga36 Zn18 O99", "side_Å": 12.83, "film's_density_g/cm³": 5.66}, "site": "cell 3, site 150 (InGa2Zn), an O that was chosen at random, apart from its cell's others", "charges": [{"charge": "+1", "start": {"vacant_O_site_in_the_perfect_film": {"its_metals_(and_how_many_O_each_has)": "Ga at 1.95 Å (4 O), Ga at 1.98 Å (5 O), Zn at 2.03 Å (4 O), In at 2.16 Å (5 O)", "Bader_charge_e": -1.32, "electron's_potential_energy_over_the_mean_at_O_eV": -0.36}, "hydrogen_is": "H on metal", "hydrogen": [{"nearest_O_Å": 2.778, "its_metals": "Zn at 1.81 Å (3 O), In at 1.86 Å (4 O)", "Bader_charge_e": -0.44}]}, "search": "50 relaxations at neighbouring places, 56 NEBs and 71 saddles", "hops": [{"hop": "from H on metal to a hydroxyl", "saddles_on_the_way": 1, "H_moves_Å": [2.08], "film's_change": {"furthest_move": "O by 0.61 Å", "move_over_0.5_Å": "1 O", "bonds_broken": "2 Ga–O"}, "saddle": {"its_unstable_mode_moves_most": "H", "hydrogen": [{"nearest_O_Å": 1.521, "its_metals": "In at 1.91 Å (4 O)", "Bader_charge_e": -0.01}], "atoms_within_3.5_Å_of_the_moving_H_xyz": "H 0.00 0.00 0.00; O -1.04 0.94 -0.58; In 1.21 0.48 1.40; O -2.14 -0.97 1.15; O 1.90 1.90 -0.24; Zn -2.21 1.07 1.17; O -0.45 1.44 2.37; Ga -2.13 0.13 -1.89; Ga -1.01 -2.38 1.37; In 0.14 2.77 -1.04; O -0.82 -0.94 -2.73; Zn 2.07 -2.19 -0.41; O -0.56 -3.36 -0.16", "imaginary_wavenumber_cm⁻¹": 1185}, "end": {"hydrogen_is": "a hydroxyl", "hydrogen": [{"nearest_O_Å": 0.977, "next_O_Å": 2.43, "between_those_O_Å": 2.73, "nearest_O's_metals": "Ga at 1.97 Å (4 O), Zn at 2.20 Å (5 O), In at 2.34 Å (6 O)", "Bader_charge_e": 0.54}], "trapped_electrons": {"of_the_highest_filled_level": "In with 4 O has 24% (and gains 0.85 e), Zn with 3 O has 12% (and gains 0.21 e)", "closest_of_those_metals": "In–Zn at 2.90 Å, against 3.53 in the perfect film"}}, "end_over_the_start_eV": {"r²SCAN": 0.1, "HSE06": 0.05, "DD-PBE0": 0.09, "HISS": 0.23, "HSE06, relaxed": 0.03}, "barrier_eV": {"r²SCAN": 1.24, "HSE06": 1.3, "DD-PBE0": 1.35, "HISS": 1.49, "HSE06, relaxed": 1.26}, "barrier's_range_across_methods": {"eV": 0.25, "percent_of_their_mean": 19}, "zero-point_change_eV": -0.07, "rates": {"100 °C": {"prefactor_THz": 1200.0, "log10_of_the_rate_per_second": {"r²SCAN": -1.6, "HSE06": -2.4, "DD-PBE0": -3.1, "HISS": -5.1, "HSE06, relaxed": -1.9}, "range_in_decades": 3.4, "H's_rate_over_D's": 3.1}, "250 °C": {"prefactor_THz": 530.0, "log10_of_the_rate_per_second": {"r²SCAN": 2.8, "HSE06": 2.2, "DD-PBE0": 1.7, "HISS": 0.3, "HSE06, relaxed": 2.6}, "range_in_decades": 2.5, "H's_rate_over_D's": 2.0}, "400 °C": {"prefactor_THz": 390.0, "log10_of_the_rate_per_second": {"r²SCAN": 5.3, "HSE06": 4.9, "DD-PBE0": 4.5, "HISS": 3.4, "HSE06, relaxed": 5.1}, "range_in_decades": 1.9, "H's_rate_over_D's": 1.7}}}, {"hop": "from H on metal to a hydroxyl", "saddles_on_the_way": 2, "H_moves_Å": [3.7], "film's_change": {"furthest_move": "Ga by 1.39 Å", "move_over_0.5_Å": "2 Ga, 6 O, 3 In and 1 Zn", "bonds_broken": "3 In–O, 4 Ga–O and 1 Zn–O", "bonds_made": "3 In–O and 2 Ga–O"}, "saddle": {"its_unstable_mode_moves_most": "H", "hydrogen": [{"nearest_O_Å": 1.533, "its_metals": "In at 1.78 Å (4 O)", "Bader_charge_e": -0.04}], "atoms_within_3.5_Å_of_the_moving_H_xyz": "H 0.00 0.00 0.00; O 0.59 -0.40 1.36; In -0.81 1.47 -0.59; Ga -0.23 -2.00 1.22; Zn 0.26 -1.40 -2.05; O 0.37 -2.51 -0.50; Ga 0.94 1.12 2.23; O 0.78 2.51 1.04; O 1.73 -0.22 -2.37; O -2.07 -1.77 1.21; O -2.40 2.16 0.69; Ga -2.99 -1.62 -0.33; O 0.19 2.80 -1.98", "imaginary_wavenumber_cm⁻¹": 908}, "end": {"hydrogen_is": "a hydroxyl", "hydrogen": [{"nearest_O_Å": 0.999, "next_O_Å": 1.71, "between_those_O_Å": 2.67, "nearest_O's_metals": "Ga at 1.87 Å (4 O), Ga at 1.91 Å (4 O)", "Bader_charge_e": 0.63}], "trapped_electrons": {"of_the_highest_filled_level": "In with 3 O has 29% (and gains 0.91 e), Zn with 3 O has 13% (and gains 0.20 e)", "closest_of_those_metals": "In–Zn at 2.79 Å, against 3.53 in the perfect film"}}, "end_over_the_start_eV": {"r²SCAN": 0.27, "HSE06": 0.19, "DD-PBE0": 0.23, "HISS": 0.32, "HSE06, relaxed": 0.19}, "barrier_eV": {"r²SCAN": 1.58, "HSE06": 1.55, "DD-PBE0": 1.57, "HISS": 1.57, "HSE06, relaxed": 1.55}, "barrier's_range_across_methods": {"eV": 0.03, "percent_of_their_mean": 2}, "zero-point_change_eV": -0.01, "other_saddles_that_slow_it": [{"over_r²SCAN's_highest_eV": {"r²SCAN": -0.07, "HSE06": 0.07, "DD-PBE0": 0.11, "HISS": 0.26}, "imaginary_wavenumber_cm⁻¹": 104, "zero-point_change_eV": -0.05, "prefactor_THz": {"100 °C": 140.0, "250 °C": 120.0, "400 °C": 110.0}}], "rates": {"100 °C": {"prefactor_THz": 83.0, "log10_of_the_rate_per_second": {"r²SCAN": -7.4, "HSE06": -7.8, "DD-PBE0": -8.5, "HISS": -10.6, "HSE06, relaxed": -7.9}, "range_in_decades": 3.1, "H's_rate_over_D's": 2.0}, "250 °C": {"prefactor_THz": 66.0, "log10_of_the_rate_per_second": {"r²SCAN": -1.4, "HSE06": -1.7, "DD-PBE0": -2.1, "HISS": -3.6, "HSE06, relaxed": -1.7}, "range_in_decades": 2.1, "H's_rate_over_D's": 1.6}, "400 °C": {"prefactor_THz": 61.0, "log10_of_the_rate_per_second": {"r²SCAN": 1.9, "HSE06": 1.7, "DD-PBE0": 1.4, "HISS": 0.3, "HSE06, relaxed": 1.7}, "range_in_decades": 1.6, "H's_rate_over_D's": 1.5}}, "notes": ["Its rates, and H's over D's (in r²SCAN), count the other saddle given too, while the barrier and the prefactor beside them are those of r²SCAN's highest alone. A height over it is from single points at both saddles, as the search left them, with spin tested only at a narrow gap. Relaxed HSE06 takes HSE06's."]}, {"hop": "H moves among the metals", "saddles_on_the_way": 2, "H_moves_Å": [3.93], "film's_change": {"furthest_move": "Ga by 1.57 Å", "move_over_0.5_Å": "2 Ga, 6 O, 1 Zn and 2 In", "bonds_broken": "1 In–O, 4 Ga–O and 1 Zn–O", "bonds_made": "3 In–O and 2 Ga–O"}, "saddle": {"its_unstable_mode_moves_most": "H", "hydrogen": [{"nearest_O_Å": 2.397, "its_metals": "Ga at 1.62 Å (4 O)", "Bader_charge_e": -0.44}], "atoms_within_3.5_Å_of_the_moving_H_xyz": "H 0.00 0.00 0.00; Ga 0.07 -1.12 -1.17; Zn -0.42 1.98 1.15; O -0.91 0.17 -2.21; O 0.02 0.56 2.36; O 1.18 -2.12 0.16; In 0.13 -1.57 2.08; O 0.78 2.57 -0.32; Zn -2.65 0.23 0.51; Zn -0.78 2.07 -1.79; O -2.12 2.01 0.22; O -1.28 -2.45 -1.13; O 3.09 0.33 -0.09; O -2.36 -1.32 1.56; Ga 2.91 -1.57 0.05; In 2.49 2.00 -1.39", "imaginary_wavenumber_cm⁻¹": 182}, "end": {"hydrogen_is": "H on metal", "hydrogen": [{"nearest_O_Å": 2.401, "its_metals": "Zn at 1.76 Å (3 O), Ga at 1.80 Å (4 O), In at 2.34 Å (6 O)", "Bader_charge_e": -0.51}]}, "end_over_the_start_eV": {"r²SCAN": 1.65, "HSE06": 1.65, "DD-PBE0": 1.65, "HISS": 1.62, "HSE06, relaxed": 1.65}, "barrier_eV": {"r²SCAN": 1.84, "HSE06": 1.91, "DD-PBE0": 1.94, "HISS": 1.97, "HSE06, relaxed": 1.91}, "barrier's_range_across_methods": {"eV": 0.13, "percent_of_their_mean": 7}, "zero-point_change_eV": 0.02, "rates": {"100 °C": {"prefactor_THz": 8.4, "log10_of_the_rate_per_second": {"r²SCAN": -12.0, "HSE06": -12.9, "DD-PBE0": -13.2, "HISS": -13.7, "HSE06, relaxed": -12.9}, "range_in_decades": 1.7, "H's_rate_over_D's": 1.0}, "250 °C": {"prefactor_THz": 11.0, "log10_of_the_rate_per_second": {"r²SCAN": -4.7, "HSE06": -5.4, "DD-PBE0": -5.6, "HISS": -5.9, "HSE06, relaxed": -5.4}, "range_in_decades": 1.2, "H's_rate_over_D's": 1.1}, "400 °C": {"prefactor_THz": 12.0, "log10_of_the_rate_per_second": {"r²SCAN": -0.7, "HSE06": -1.2, "DD-PBE0": -1.4, "HISS": -1.6, "HSE06, relaxed": -1.2}, "range_in_decades": 0.9, "H's_rate_over_D's": 1.1}}}], "notes": ["The search ended while the defect was still finding lower forms, so few of this one's hops were tried."]}], "note_on_the_runs": "A run of rough relaxations has up to four, with the time of all and the steps of the longest.", "run_times": ["rough r²SCAN relaxations of a search, in our DFT code, 9 runs (171 atoms): 287 to 466 s each on 8 vCPUs (AMD EPYC).", "rough r²SCAN bands, with their saddles and descents, in our DFT code, 56 runs (171 atoms): 116 to 3,086 s each on 8 vCPUs (AMD EPYC, AMD EPYC 9755, Intel Xeon).", "rough r²SCAN relaxations of a search, in our DFT code, 9 runs (171 atoms): 418 to 2,629 s each on 4 vCPUs (AMD EPYC, AMD EPYC 9755, Intel Xeon).", "r²SCAN saddle search and single point, in our DFT code, 3 runs (171 atoms): 368 to 478 s each on 8 vCPUs (AMD EPYC, AMD EPYC 9755, Intel Xeon).", "single points in HSE06, DD-PBE0, HISS, with the search for lower states, in our DFT code, 2 runs (171 atoms): 39 to 43 s each on one H100.", "HSE06 saddle search and single point, in our DFT code (171 atoms): 44 s on one H100.", "r²SCAN relaxation and single point, in our DFT code, 3 runs (171 atoms): 200 to 314 s each on 8 vCPUs (AMD EPYC, AMD EPYC 9755).", "HSE06 relaxation and single point, in our DFT code (171 atoms): 26 s on one H100.", "the whole cell's rough r²SCAN force constants, by finite differences, in our DFT code, 3 runs (171 atoms): 178 to 219 s each on one H100.", "single points in HSE06, DD-PBE0, HISS, with the search for lower states, in our DFT code, 4 runs (171 atoms): 41 to 51 s each on one H200.", "HSE06 saddle search and single point, in our DFT code, 2 runs (171 atoms): 34 to 44 s each on one H200.", "HSE06 relaxation and single point, in our DFT code, 2 runs (171 atoms): 21 to 25 s each on one H200.", "the whole cell's rough r²SCAN force constants, by finite differences, in our DFT code, 2 runs (171 atoms): 171 to 193 s each on one H200.", "single points in r²SCAN, HSE06, DD-PBE0, HISS, with the search for lower states, in our DFT code, 2 runs (171 atoms): 44 to 45 s each on one H100."]}